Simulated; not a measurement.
{"series": "Selective deposition: Ru(tmm)(CO)₃ [tricarbonyl(trimethylenemethane)ruthenium] on a layer of iPrOH [isopropanol] on each surface", "what_changes": "the surface", "about": "These values are gathered from the members' own records, and the series may have further members that aren't given here. A pair of members is compared in the methods that have both. The methods disagree on it if two put it in opposite orders, each by more than any stated margin, and it's otherwise too close to tell if one is within that margin. Signs are counted likewise. A percentage is null where the mean size is within the margin. Agreement between methods doesn't show that they're right.", "quantities": [{"quantity": "the whole precursor's adsorption energy on the full layer, in eV", "methods_and_checks": ["Plane-wave PAW DFT on slabs in the DFT code. Learned potentials proposed the structures, r²SCAN+rVV10 converged them, and any other method is a single point on those. Energies have no zero-point terms. Each member has the fastest of its searched reactions, by transition-state theory at 250 °C and 10 Pa, so the sort can change along the series. A product can fall back until its by-product leaves, or until a further step uses it up, which is assumed to take a second. An H atom that splits off an arriving molecule on a metal is assumed not to return. The layer is one packing in a small periodic cell, on an ideal slab, and a missing molecule repeats in every cell. A real layer has a range of gaps, and boundaries and dirt, and can spread aside to make room. A co-reactant can also change it, as by hydrolysing a silane's remaining ligands. So these numbers don't say whether a real film grows. No barrier in a layer has been checked against a measurement. Forty cases on layers were searched again, from another seed and with twice the effort. In r²SCAN+rVV10, 76 bound states moved by 0.06 eV on average (5% of the binding), and three were lower by 0.2 to 0.9 eV. 126 reactions' tops moved by 0.15 eV (13% of their mean distance from the gas's level): 12 were lower by 0.2 to 1.3 eV, and 14 higher by 0.2 to 1.0. So the fastest rate at 250 °C moved over a hundredfold on 17 of 75 faces. Both searches share their potentials and their rules for sites, and can miss the same path. These are calculated steps on ideal slabs, and no forecast of whether or where a film grows, even where the methods agree. A rule that we built on such steps called 22 of 50 published cases of selective deposition rightly (44%), where always saying “no selectivity” gets 25."], "members": [{"member": "bare Cu(111)", "r²SCAN+rVV10": -0.5, "rev-vdW-DF2": -0.42, "optB88-vdW": -0.67}, {"member": "bare Ru(0001)", "r²SCAN+rVV10": -0.49, "rev-vdW-DF2": -0.36, "optB88-vdW": -0.59}, {"member": "bare TiN(100)", "r²SCAN+rVV10": -0.47, "rev-vdW-DF2": -0.38, "optB88-vdW": -0.57}], "agreement": {"margin": 0.1, "all methods": {"on_each_member's_sign": {"agree": 3, "disagree": 0}, "on_each_pair's_order": {"agree": 0, "disagree": 0, "too_close_to_tell": 3}}, "rev-vdW-DF2 against r²SCAN+rVV10": {"on_each_member's_sign": {"agree": 3, "disagree": 0}, "on_each_pair's_order": {"agree": 0, "disagree": 0, "too_close_to_tell": 3}, "mean_difference": 0.1, "mean_absolute_difference_as_percent_of_the_mean_size": 20.5, "mean_absolute_difference_in_changes_between_members_as_percent_of_their_mean_size": null}, "optB88-vdW against r²SCAN+rVV10": {"on_each_member's_sign": {"agree": 3, "disagree": 0}, "on_each_pair's_order": {"agree": 0, "disagree": 0, "too_close_to_tell": 3}, "mean_difference": -0.123, "mean_absolute_difference_as_percent_of_the_mean_size": 25.3, "mean_absolute_difference_in_changes_between_members_as_percent_of_their_mean_size": null}}}, {"quantity": "the energy of the fastest reaction's top on the full layer, from the reactants, in eV", "methods_and_checks": ["Plane-wave PAW DFT on slabs in the DFT code. Learned potentials proposed the structures, r²SCAN+rVV10 converged them, and any other method is a single point on those. Energies have no zero-point terms. Each member has the fastest of its searched reactions, by transition-state theory at 250 °C and 10 Pa, so the sort can change along the series. A product can fall back until its by-product leaves, or until a further step uses it up, which is assumed to take a second. An H atom that splits off an arriving molecule on a metal is assumed not to return. The layer is one packing in a small periodic cell, on an ideal slab, and a missing molecule repeats in every cell. A real layer has a range of gaps, and boundaries and dirt, and can spread aside to make room. A co-reactant can also change it, as by hydrolysing a silane's remaining ligands. So these numbers don't say whether a real film grows. No barrier in a layer has been checked against a measurement. Forty cases on layers were searched again, from another seed and with twice the effort. In r²SCAN+rVV10, 76 bound states moved by 0.06 eV on average (5% of the binding), and three were lower by 0.2 to 0.9 eV. 126 reactions' tops moved by 0.15 eV (13% of their mean distance from the gas's level): 12 were lower by 0.2 to 1.3 eV, and 14 higher by 0.2 to 1.0. So the fastest rate at 250 °C moved over a hundredfold on 17 of 75 faces. Both searches share their potentials and their rules for sites, and can miss the same path. These are calculated steps on ideal slabs, and no forecast of whether or where a film grows, even where the methods agree. A rule that we built on such steps called 22 of 50 published cases of selective deposition rightly (44%), where always saying “no selectivity” gets 25."], "members": [{"member": "bare Cu(111)", "note": "Ru(tmm)(CO)₃ → Ru(tmm)(CO)₂* + CO*. Somewhere on its path inhibitors have moved across the face, with no barrier calculated for that.", "r²SCAN+rVV10": 0.68, "rev-vdW-DF2": 1.24, "optB88-vdW": 1.07}, {"member": "bare Ru(0001)", "note": "Ru(tmm)(CO)₃ → C₇H₅O₃Ru* + H*, by C–H scission.", "r²SCAN+rVV10": 0.26, "rev-vdW-DF2": 0.72, "optB88-vdW": 0.7}, {"member": "bare TiN(100)", "note": "Ru(tmm)(CO)₃ → Ru(tmm)(CO)₂* + CO*.", "r²SCAN+rVV10": 1.92, "rev-vdW-DF2": 2.03, "optB88-vdW": 1.71}], "agreement": {"margin": 0.1, "all methods": {"on_each_member's_sign": {"agree": 3, "disagree": 0}, "on_each_pair's_order": {"agree": 3, "disagree": 0}}, "rev-vdW-DF2 against r²SCAN+rVV10": {"on_each_member's_sign": {"agree": 3, "disagree": 0}, "on_each_pair's_order": {"agree": 3, "disagree": 0}, "mean_difference": 0.377, "mean_absolute_difference_as_percent_of_the_mean_size": 39.5, "mean_absolute_difference_in_changes_between_members_as_percent_of_their_mean_size": 27.1}, "optB88-vdW against r²SCAN+rVV10": {"on_each_member's_sign": {"agree": 3, "disagree": 0}, "on_each_pair's_order": {"agree": 3, "disagree": 0}, "mean_difference": 0.207, "mean_absolute_difference_as_percent_of_the_mean_size": 36.4, "mean_absolute_difference_in_changes_between_members_as_percent_of_their_mean_size": 39.2}}}, {"quantity": "the whole precursor's adsorption energy on the layer with one molecule missing, in eV", "methods_and_checks": ["Plane-wave PAW DFT on slabs in the DFT code. Learned potentials proposed the structures, r²SCAN+rVV10 converged them, and any other method is a single point on those. Energies have no zero-point terms. Each member has the fastest of its searched reactions, by transition-state theory at 250 °C and 10 Pa, so the sort can change along the series. A product can fall back until its by-product leaves, or until a further step uses it up, which is assumed to take a second. An H atom that splits off an arriving molecule on a metal is assumed not to return. The layer is one packing in a small periodic cell, on an ideal slab, and a missing molecule repeats in every cell. A real layer has a range of gaps, and boundaries and dirt, and can spread aside to make room. A co-reactant can also change it, as by hydrolysing a silane's remaining ligands. So these numbers don't say whether a real film grows. No barrier in a layer has been checked against a measurement. Forty cases on layers were searched again, from another seed and with twice the effort. In r²SCAN+rVV10, 76 bound states moved by 0.06 eV on average (5% of the binding), and three were lower by 0.2 to 0.9 eV. 126 reactions' tops moved by 0.15 eV (13% of their mean distance from the gas's level): 12 were lower by 0.2 to 1.3 eV, and 14 higher by 0.2 to 1.0. So the fastest rate at 250 °C moved over a hundredfold on 17 of 75 faces. Both searches share their potentials and their rules for sites, and can miss the same path. These are calculated steps on ideal slabs, and no forecast of whether or where a film grows, even where the methods agree. A rule that we built on such steps called 22 of 50 published cases of selective deposition rightly (44%), where always saying “no selectivity” gets 25."], "members": [{"member": "bare Cu(111)", "note": "It binds more strongly beyond a barrier to its entry.", "r²SCAN+rVV10": -0.36, "rev-vdW-DF2": 0.17, "optB88-vdW": 0.03}, {"member": "bare Ru(0001)", "r²SCAN+rVV10": -3.17, "rev-vdW-DF2": -2.53, "optB88-vdW": -2.49}, {"member": "bare TiN(100)", "r²SCAN+rVV10": -0.58, "rev-vdW-DF2": -0.47, "optB88-vdW": -0.73}], "agreement": {"margin": 0.1, "all methods": {"on_each_member's_sign": {"agree": 2, "disagree": 1}, "on_each_pair's_order": {"agree": 3, "disagree": 0}}, "rev-vdW-DF2 against r²SCAN+rVV10": {"on_each_member's_sign": {"agree": 2, "disagree": 1}, "on_each_pair's_order": {"agree": 3, "disagree": 0}, "mean_difference": 0.427, "mean_absolute_difference_as_percent_of_the_mean_size": 31.1, "mean_absolute_difference_in_changes_between_members_as_percent_of_their_mean_size": 18.9}, "optB88-vdW against r²SCAN+rVV10": {"on_each_member's_sign": {"agree": 2, "disagree": 0, "too_close_to_tell": 1}, "on_each_pair's_order": {"agree": 3, "disagree": 0}, "mean_difference": 0.307, "mean_absolute_difference_as_percent_of_the_mean_size": 29.7, "mean_absolute_difference_in_changes_between_members_as_percent_of_their_mean_size": 29.5}}}, {"quantity": "the energy of the fastest reaction's top on the layer with one molecule missing, from the reactants, in eV", "methods_and_checks": ["Plane-wave PAW DFT on slabs in the DFT code. Learned potentials proposed the structures, r²SCAN+rVV10 converged them, and any other method is a single point on those. Energies have no zero-point terms. Each member has the fastest of its searched reactions, by transition-state theory at 250 °C and 10 Pa, so the sort can change along the series. A product can fall back until its by-product leaves, or until a further step uses it up, which is assumed to take a second. An H atom that splits off an arriving molecule on a metal is assumed not to return. The layer is one packing in a small periodic cell, on an ideal slab, and a missing molecule repeats in every cell. A real layer has a range of gaps, and boundaries and dirt, and can spread aside to make room. A co-reactant can also change it, as by hydrolysing a silane's remaining ligands. So these numbers don't say whether a real film grows. No barrier in a layer has been checked against a measurement. Forty cases on layers were searched again, from another seed and with twice the effort. In r²SCAN+rVV10, 76 bound states moved by 0.06 eV on average (5% of the binding), and three were lower by 0.2 to 0.9 eV. 126 reactions' tops moved by 0.15 eV (13% of their mean distance from the gas's level): 12 were lower by 0.2 to 1.3 eV, and 14 higher by 0.2 to 1.0. So the fastest rate at 250 °C moved over a hundredfold on 17 of 75 faces. Both searches share their potentials and their rules for sites, and can miss the same path. These are calculated steps on ideal slabs, and no forecast of whether or where a film grows, even where the methods agree. A rule that we built on such steps called 22 of 50 published cases of selective deposition rightly (44%), where always saying “no selectivity” gets 25."], "members": [{"member": "bare Cu(111)", "note": "Ru(tmm)(CO)₃ → Ru(tmm)(CO)₂* + CO*. Its top is a constrained structure, and no saddle. Somewhere on its path inhibitors have moved across the face, with no barrier calculated for that.", "r²SCAN+rVV10": -0.03, "rev-vdW-DF2": 0.39, "optB88-vdW": 0.12}, {"member": "bare Ru(0001)", "note": "Ru(tmm)(CO)₃ → Ru(tmm)(CO)₂* + CO*. Somewhere on its path inhibitors have moved across the face, with no barrier calculated for that.", "r²SCAN+rVV10": -2.91, "rev-vdW-DF2": -2.33, "optB88-vdW": -2.27}, {"member": "bare TiN(100)", "note": "Ru(tmm)(CO)₃ → Ru(tmm)(CO)₂* + CO*. Its top is a constrained structure, and no saddle.", "r²SCAN+rVV10": 0.65, "rev-vdW-DF2": 1.08, "optB88-vdW": 0.69}], "agreement": {"margin": 0.1, "all methods": {"on_each_member's_sign": {"agree": 2, "disagree": 0, "too_close_to_tell": 1}, "on_each_pair's_order": {"agree": 3, "disagree": 0}}, "rev-vdW-DF2 against r²SCAN+rVV10": {"on_each_member's_sign": {"agree": 2, "disagree": 0, "too_close_to_tell": 1}, "on_each_pair's_order": {"agree": 3, "disagree": 0}, "mean_difference": 0.477, "mean_absolute_difference_as_percent_of_the_mean_size": 39.8, "mean_absolute_difference_in_changes_between_members_as_percent_of_their_mean_size": 4.5}, "optB88-vdW against r²SCAN+rVV10": {"on_each_member's_sign": {"agree": 2, "disagree": 0, "too_close_to_tell": 1}, "on_each_pair's_order": {"agree": 3, "disagree": 0}, "mean_difference": 0.277, "mean_absolute_difference_as_percent_of_the_mean_size": 23.1, "mean_absolute_difference_in_changes_between_members_as_percent_of_their_mean_size": 16.9}}}]}